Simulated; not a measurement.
{"formula": "Ba2Ni3Ga5", "space_group": "Ibam", "property": "orbital make-up of the electronic states", "method": {"name": "r²SCAN, with Löwdin's projections of the states", "program": "our DFT code", "known_error": "In our tests on 61 crystals, our DFT code and VASP agreed within 0.05 eV on a centre and 1 point on a share nine times in ten, but another choice of orbitals often changes a share by 10 to 60% of itself, and typically moves a centre by 0.1 eV, or by 0.3 for an early metal's d and 0.7 for a metal's p."}, "notes": ["Our DFT code projects the states on free atoms' orbitals, made orthogonal by Löwdin's method, and our own script averages over energy, so counts and shares are approximate.", "A shell's centre is the mean energy of the middle 80% of its filled states, over all its element's atoms, and its marks are the means around their 10% and 90% points. Its count includes its share of the bonds, so a formally empty shell has one too.", "Energies are from the Fermi level, and states are counted down to −12 eV, or −17 for Ba 5p, Ga 4s and Ga 4p. A shell may have gaps between its marks, so its centre is a mean and needn't be a level. Weight in a distant band can pull a mark far out, and the centre too.", "Densities of states are of both spins, and are converged to about 5%, except beside narrow peaks and in dips. Those at the Fermi level are averaged over about 0.1 eV, so beside a steep edge they take in its tail.", "The rest of the states lies in shells that aren't named, such as most elements' outer s, or in no orbital, as between the atoms. Most metals' empty p shells aren't projected on, so their neighbours' counts and shares take in part of that weight.", "The empty d shell of Ba is projected on for the shares, and not for the counts.", "The d shell of Ba is wide enough to take in part of the neighbours' states, so its weight at the Fermi level can be too high.", "These states are calculated without spin–orbit coupling, which would split Ba 5p."], "values": {"filled_shells": {"Ba 5p": {"electrons_per_atom": 5.9, "centre_eV": -13.22, "lower_mark_eV": -13.5, "upper_mark_eV": -11.9}, "Ni 3d": {"electrons_per_atom": 8.9, "centre_eV": -1.57, "lower_mark_eV": -2.5, "upper_mark_eV": -0.8}, "Ga 4s": {"electrons_per_atom": 1.3, "centre_eV": -6.1, "lower_mark_eV": -8.9, "upper_mark_eV": -2.3}, "Ga 4p": {"electrons_per_atom": 2.4, "centre_eV": -2.7, "lower_mark_eV": -8.1, "upper_mark_eV": -0.4}}, "states_at_the_fermi_level_per_eV_per_atom": 0.55, "mean_states_per_eV_per_atom_in_ranges_from_the_fermi_level": {"−1.5 to 0 eV": 1.16, "−0.3 to 0 eV": 0.57, "0 to 0.3 eV": 0.5, "0 to 1.5 eV": 0.44}, "shares_at_the_fermi_level_percent": {"Ga 4p": 39, "Ni 3d": 33, "Ba 5d": 17, "Ga 4s": 4, "the rest": 7}, "states_at_the_fermi_level_per_eV_per_atom_of_its_element": {"Ba 5d": 0.48, "Ni 3d": 0.6, "Ga 4s": 0.049, "Ga 4p": 0.43}}, "structure": {"cell": {"a": 11.189, "b": 12.519, "c": 5.792}, "sites": [["Ba", "8j", 0.231, 0.3634, 0], ["Ni", "4a", 0, 0, 0.25], ["Ni", "8j", 0.0846, 0.6363, 0], ["Ga", "4b", 0.5, 0, 0.25], ["Ga", "8g", 0, 0.2242, 0.25], ["Ga", "8j", 0.1321, 0.0952, 0]], "relaxed_in": "r²SCAN", "starting_structure": "a guess, made by putting other elements into a known structure and scaling its cell"}, "ground_state": {"method": "r²SCAN", "program": "our DFT code", "energy_above_hull_meV_per_atom": 154, "magnetic_order": "none"}, "notes_on_the_results": {"notes": ["Within 1.5 eV of the Fermi level the density of states, per eV and atom and averaged over about 0.1 eV, is highest (2.17) at −1.10 eV. It stays above half of that from −2.33 to −0.83 eV, which reaches beyond those 1.5 eV. Within 1.5 eV of the Fermi level it is lowest (0.32) at the upper end of that range."]}, "run_times": {"this_property": ["Our DFT code, r²SCAN single point with density of states, 2 runs (20 atoms, 7×7×7 k-mesh, 13×13×13 k-mesh for the density of states): 1.9 to 3.7 min each on 16 vCPUs.", "Of these, the runs added for the analysis of the shells (methods run: r²SCAN) used 60 vCPU-minutes.", "Of these, the runs added for the analysis of the Fermi level (methods run: r²SCAN) used 31 vCPU-minutes.", "A calculation may also rest on runs that weren't added for it."]}}